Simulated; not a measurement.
{"subject": "Segregation of Cu to the (10-12)[1-210] symmetric tilt boundary of Ru (hcp)", "series": ["Guests at the (10-12)[1-210] symmetric tilt boundary of Ru (hcp), in which the guest changes", "Cu at the grain boundaries of Ru (hcp), in which the boundary changes", "Cu at the (10-12)[1-210] symmetric tilt boundary of hcp metals, in which the host changes"], "method": "Plane-wave PAW r²SCAN, at a cutoff of 450 eV, with no spin–orbit coupling, zero-point energy or entropy. The periodic cell has 128 sites and one guest for every 0.69 nm² of the boundary, 8.3 Å from its images. Its size is fixed, and its second boundary, whose atoms are held, is 12.7 Å away. The learned potential PET-MAD proposed forms at the boundary from 21 starts. r²SCAN relaxed 6 of those forms, mostly the likeliest to be lowest. The perfect crystal, in a cell of 96 sites, was searched likewise. The starts had the guest both on sites and in holes, and an atom that it replaces goes to the perfect crystal. A guest beside a vacancy wasn't tried, and a large one may lie lower there. Relaxations ran to 0.015 eV/Å, looser than the program's default, on 6 k-points with a Gaussian smearing of 0.25 eV. Each energy is a single point on 36 k-points, at a smearing of 0.15 eV, with a search for lower electronic states, extrapolated to no smearing. In those the program solves a few k-points and interpolates to the rest, which isn't its default, and the search's trials take a coarser mesh. The other cells' meshes are about as dense. The other methods are such single points on r²SCAN's lowest structures, scaled to their own volume of Ru: PBEsol (360 eV, lengths × 0.9954) and RPBE (360 eV, lengths × 1.0116). Neighbours are an element's atoms up to 1.25 times as far as its nearest. A segregation energy is a form's energy less that of the guest's lowest form in the perfect crystal, so a negative one means that the boundary binds it. Whether the guest would dissolve or precipitate isn't tested.", "known_errors": "In our tests on 14 cases in metals, twice the area moved the lowest segregation energy by 0.04 eV on average (6% of the mean size, and at most 0.20 eV), and the change in the work of separation by 0.05 eV on average (5% of the mean size, and at most 0.39 eV). Harder searches on other potentials found a form over 0.05 eV lower, in the bulk or at the boundary, in none of 40 random cases, and on the faces in 1 of 40.", "lab_check": "This sort missed its lab check, of segregation energies in metals. Differences between guests' enthalpies in one metal were off by 0.43 eV, or 139% of their measured size. The median of three of our higher-energy boundaries stood for a polycrystal. Ours is the lowest site's energy at 0 K, while a measurement is made hot, and averages over many sites.", "clean_boundary": {"method": "r²SCAN", "crystal": "hcp", "disorientation_deg": 84.59, "energy_J_m2": 0.97, "excess_volume_A": 0.09, "work_of_separation_J_m2": 5.69, "roomiest_hole_radius_A": 1.89, "roomiest_hole_radius_in_the_bulk_A": 1.89, "repeat_in_coincidence_cells": 1, "found_by": "A search of 2,447 trials on interatomic potentials, ranked by the learned PET-MAD, varied the grains' slide, the boundary's number of atoms and its repeat, at the crystal's composition. r²SCAN relaxed the lowest candidates, and this is the lowest of those that ended soundly, or the simplest that ties with it."}, "in_the_perfect_crystal": [{"form": "in place of Ru", "r²SCAN": {"site_without_the_guest": {"neighbours": "12 Ru at a mean 2.67 Å", "Voronoi_volume_A3": 13.5}, "guest_to_neighbours_A": {"Ru": [2.65, 2.65, 2.65, 2.65, 2.65, 2.65, 2.71, 2.71, 2.71, 2.71, 2.71, 2.71]}, "guest_Voronoi_volume_A3": 13.6, "largest_move_of_the_host_A": 0.02, "guest_Bader_charge_e": 0.07}}], "at_the_boundary": [{"form": "in place of Ru, on the plane (the tightest site)", "such_places_per_nm2": 5.84, "r²SCAN": {"site_without_the_guest": {"neighbours": "11 Ru at a mean 2.61 Å", "Voronoi_volume_A3": 12.9}, "guest_to_neighbours_A": {"Ru": [2.53, 2.53, 2.53, 2.53, 2.59, 2.59, 2.59, 2.59, 2.64, 2.73, 2.73]}, "guest_Voronoi_volume_A3": 12.8, "largest_move_of_the_host_A": 0.03, "guest_Bader_charge_e": 0.03}}, {"form": "in place of Ru, 1.3 Å from the plane", "such_places_per_nm2": 11.68, "r²SCAN": {"site_without_the_guest": {"neighbours": "12 Ru at a mean 2.68 Å", "Voronoi_volume_A3": 13.6}, "guest_to_neighbours_A": {"Ru": [2.61, 2.61, 2.62, 2.63, 2.67, 2.71, 2.71, 2.71, 2.71, 2.72, 2.72, 2.87]}, "guest_Voronoi_volume_A3": 13.7, "largest_move_of_the_host_A": 0.08, "guest_Bader_charge_e": 0.07}}, {"form": "in place of Ru, 1.9 Å from the plane", "such_places_per_nm2": 11.68, "r²SCAN": {"site_without_the_guest": {"neighbours": "12 Ru at a mean 2.69 Å", "Voronoi_volume_A3": 13.6}, "guest_to_neighbours_A": {"Ru": [2.53, 2.53, 2.57, 2.57, 2.58, 2.7, 2.7, 2.7, 2.7, 2.89, 2.96, 2.96]}, "guest_Voronoi_volume_A3": 13.7, "largest_move_of_the_host_A": 0.05, "guest_Bader_charge_e": 0.06}}, {"form": "in place of Ru, 3.4 Å from the plane", "such_places_per_nm2": 11.68, "r²SCAN": {"site_without_the_guest": {"neighbours": "12 Ru at a mean 2.68 Å", "Voronoi_volume_A3": 13.6}, "guest_to_neighbours_A": {"Ru": [2.62, 2.66, 2.66, 2.67, 2.67, 2.67, 2.7, 2.7, 2.72, 2.72, 2.73, 2.73]}, "guest_Voronoi_volume_A3": 13.7, "largest_move_of_the_host_A": 0.04, "guest_Bader_charge_e": 0.08}}, {"form": "in place of Ru, 2.9 Å from the plane", "such_places_per_nm2": 11.68, "r²SCAN": {"site_without_the_guest": {"neighbours": "12 Ru at a mean 2.68 Å", "Voronoi_volume_A3": 13.6}, "guest_to_neighbours_A": {"Ru": [2.58, 2.58, 2.63, 2.64, 2.64, 2.66, 2.66, 2.71, 2.71, 2.73, 2.73, 3.05]}, "guest_Voronoi_volume_A3": 13.7, "largest_move_of_the_host_A": 0.09, "guest_Bader_charge_e": 0.06}}, {"form": "in place of Ru, on the plane (the roomiest site)", "such_places_per_nm2": 5.84, "r²SCAN": {"site_without_the_guest": {"neighbours": "13 Ru at a mean 2.79 Å", "Voronoi_volume_A3": 14.8}, "guest_to_neighbours_A": {"Ru": [2.56, 2.69, 2.69, 2.71, 2.71, 2.71, 2.71, 2.92, 2.92, 2.92, 2.92, 2.96, 2.97]}, "guest_Voronoi_volume_A3": 14.9, "largest_move_of_the_host_A": 0.04, "guest_Bader_charge_e": 0.11}}], "cohesion": {"method": "The cell is parted at the weakest cut that was found for the clean boundary (others may be as weak) by 13 Å of vacuum, with a dipole correction, and relaxed. The change in the work of separation is the guest's energy on the faces less that in its lowest form at the boundary (Rice and Wang's measure), so a positive one strengthens it and a negative one embrittles it. This is ideal brittle parting, with no plasticity, and it matters only as far as the guest gathers there. r²SCAN relaxed 4 of the potential's forms on the faces.", "lab_check": "This sort passed its lab check, of the sign of a guest's effect on cohesion in metals. Most of those measurements are loose, and the size of the change is unchecked.", "with_the_guest_in_its_lowest_form_on_or_just_under_either_face": {"form": "added, 0.5 Å beyond the outermost plane of a face", "r²SCAN": {"guest_to_neighbours_A": {"Ru": [2.53, 2.54, 2.59, 2.59, 2.69]}, "largest_move_of_the_host_A": 0.03, "guest_Bader_charge_e": 0.05, "change_in_work_function_eV": -0.07, "segregation_energy_eV": -1.29}, "change_in_work_of_separation_eV_per_guest": {"r²SCAN": -0.72, "PBEsol": -0.76, "RPBE": -0.82}, "at_this_coverage": {"r²SCAN": {"J_m2": -0.17, "percent_of_the_clean_work": -3.0}}, "agreement": "The methods agree on the sign. In r²SCAN, PBEsol and RPBE it lowers the work of separation of the boundary. They span 0.10 eV, or 12% of the largest."}, "with_the_guest_left_where_that_cut_finds_it": {"form": "in place of Ru, 0.9 Å beneath the outermost plane of a face, though open to the vacuum", "r²SCAN": {"site_without_the_guest": {"neighbours": "9 Ru at a mean 2.64 Å"}, "guest_to_neighbours_A": {"Ru": [2.61, 2.61, 2.63, 2.63, 2.68, 2.71, 2.71, 2.71, 2.71]}, "largest_move_of_the_host_A": 0.04, "guest_Bader_charge_e": 0.05, "change_in_work_function_eV": -0.04}, "change_in_work_of_separation_eV_per_guest": {"r²SCAN": -0.22, "PBEsol": -0.24, "RPBE": -0.32}, "at_this_coverage": {"r²SCAN": {"J_m2": -0.05, "percent_of_the_clean_work": -0.9}}}}, "structure": {"about": "The lowest form at the boundary, relaxed in r²SCAN, in Å, from the guest outwards. The boundary is normal to z.", "cell": [[5.408, 6.333, 0.0], [-5.408, 6.333, 0.0], [0.0, 0.0, 25.388]], "atoms": "Cu 0.00 0.00 0.00; Ru -1.33 0.95 1.93; Ru 1.33 0.95 -1.93; Ru 1.33 0.95 1.93; Ru -1.33 0.95 -1.93; Ru 1.36 -1.78 -1.32; Ru 1.35 -1.78 1.32; Ru -1.35 -1.78 -1.32; Ru -1.35 -1.78 1.32; Ru 0.00 2.64 0.00; Ru -2.73 0.07 0.00; Ru 2.73 0.07 0.00; Ru 0.00 -0.81 3.41; Ru 0.00 -0.81 -3.42; Ru 0.00 -3.67 0.00; Ru -2.69 2.66 0.00; Ru 2.69 2.66 0.00; Ru 0.00 2.94 -2.90; Ru 0.00 2.94 2.90; Ru 2.70 -0.81 3.42; Ru -2.70 -0.81 3.43; Ru 2.70 -0.81 -3.43; Ru -2.70 -0.81 -3.43; Ru 0.00 -3.38 -2.91; Ru 0.00 -3.38 2.91; Ru 4.07 0.95 -1.95; Ru 4.07 0.95 1.95; Ru -4.07 0.95 1.95; Ru -4.07 0.95 -1.95; Ru 1.35 1.18 4.51; Ru -1.36 1.18 4.51; Ru 1.35 1.18 -4.51; Ru -1.35 1.18 -4.51; Ru -1.35 4.56 1.31; Ru 1.35 4.56 1.31; Ru -1.35 4.56 -1.31; Ru 1.35 4.56 -1.31; Ru 2.71 2.94 -2.90; Ru 2.71 2.94 2.90; Ru -2.71 2.94 -2.90; Ru -2.71 2.94 2.90; Ru 1.36 -2.56 5.02; Ru -1.36 -2.56 5.02; Ru 1.35 -2.56 -5.02; Ru -1.36 -2.56 -5.02; Ru 0.00 -0.55 -6.06; Ru 0.00 -0.55 6.06; Ru 4.05 1.18 4.52; Ru 4.05 1.18 -4.52; Ru -4.06 1.18 -4.52; Ru -4.06 1.18 4.52; Ru 0.00 -6.26 0.00; Ru 1.35 3.77 5.01; Ru 1.35 3.77 -5.01; Ru -1.36 3.77 -5.01; Ru -1.36 3.77 5.01; Ru 0.00 5.52 3.44; Ru 0.00 5.52 -3.44; Ru 2.70 -0.55 6.07; Ru 2.70 -0.55 -6.07; Ru -2.71 -0.55 6.07; Ru -2.71 -0.55 -6.07; Ru 0.00 2.05 6.60; Ru 0.00 2.04 -6.60; Ru 2.70 2.05 6.61; Ru -2.70 2.05 6.61; Ru 2.70 2.05 -6.61; Ru -2.70 2.05 -6.61; Ru 0.00 -4.28 6.61; Ru 0.00 -4.28 -6.61; Ru 1.35 -2.27 7.66; Ru -1.35 -2.27 7.66; Ru 1.35 -2.27 -7.66; Ru -1.35 -2.27 -7.66; Ru 1.35 0.32 8.16; Ru -1.35 0.32 8.16; Ru 1.35 0.32 -8.16; Ru -1.35 0.32 -8.16; Ru 0.00 5.78 6.07; Ru 0.00 5.78 -6.07; Ru 1.35 4.07 7.66; Ru -1.35 4.07 7.66; Ru 1.35 4.07 -7.66; Ru -1.35 4.07 -7.67; Ru 4.05 0.32 8.16; Ru 4.05 0.32 -8.16; Ru -4.06 0.32 8.16; Ru -4.06 0.32 -8.16; Ru 0.00 2.31 9.24; Ru 0.00 2.31 -9.24; Ru 0.00 -1.44 9.77; Ru 0.00 -1.44 -9.77; Ru 2.70 2.31 9.24; Ru 2.70 2.31 -9.24; Ru -2.71 2.31 9.24; Ru -2.71 2.31 -9.24; Ru 0.00 -4.02 9.24; Ru 0.00 -4.02 -9.24; Ru 2.70 -1.44 9.77; Ru -2.71 -1.44 9.77; Ru 2.70 -1.44 -9.77; Ru -2.71 -1.44 -9.77; Ru 1.35 0.56 10.74; Ru -1.35 0.56 10.74; Ru 1.35 0.56 -10.74; Ru -1.35 0.56 -10.74; Ru 0.00 4.89 9.77; Ru 0.00 4.89 -9.77; Ru 4.05 0.56 10.74; Ru 4.05 0.56 -10.74; Ru -4.06 0.56 10.74; Ru -4.06 0.56 -10.74; Ru 1.35 -3.04 11.38; Ru -1.35 -3.04 11.38; Ru 1.35 -3.04 -11.39; Ru -1.35 -3.04 -11.39; Ru 1.35 3.29 11.38; Ru -1.35 3.29 11.38; Ru 1.35 3.29 -11.39; Ru -1.35 3.29 -11.39; Ru 0.00 -1.15 12.69; Ru 0.00 1.44 12.69; Ru 2.70 -1.15 12.69; Ru -2.71 -1.15 12.69; Ru 2.70 1.44 12.69; Ru -2.71 1.44 12.69; Ru 0.00 -4.90 12.69; Ru 0.00 5.18 12.69"}, "run_times": ["relaxations with the learned potential PET-MAD, which propose the guest's sites, 3 runs (96 to 128 atoms): 169 to 236 s each on 16 vCPUs (AMD EPYC).", "r²SCAN relaxation, 12 runs (96 to 128 atoms): 79 to 545 s each on 8 vCPUs (AMD EPYC).", "r²SCAN single point, with a search for lower electronic states, in the DFT code, 2 runs (96 atoms): 659 to 863 s each on 8 vCPUs (AMD EPYC).", "PBEsol stresses of the perfect crystal, for its lattice, in the DFT code (2 atoms): 13 s on 16 vCPUs (AMD EPYC).", "PBEsol single point, with a search for lower electronic states, in the DFT code, 2 runs (96 atoms): 295 to 417 s each on 8 vCPUs (AMD EPYC).", "RPBE stresses of the perfect crystal, for its lattice, in the DFT code (2 atoms): 13 s on 16 vCPUs (AMD EPYC).", "RPBE single point, with a search for lower electronic states, in the DFT code, 2 runs (96 atoms): 255 to 420 s each on 8 vCPUs (AMD EPYC).", "r²SCAN single point, with a search for lower electronic states, in the DFT code (128 atoms): 493 s on 16 vCPUs (AMD EPYC).", "r²SCAN single point, with a search for lower electronic states, in the DFT code, 8 runs (128 to 129 atoms): 41 to 79 s each on one H200.", "r²SCAN single point, with a search for lower electronic states, in the DFT code (128 atoms): 47 s on one H100.", "PBEsol single point, with a search for lower electronic states, in the DFT code, 5 runs (128 to 129 atoms): 20 to 29 s each on one H200.", "RPBE single point, with a search for lower electronic states, in the DFT code, 5 runs (128 to 129 atoms): 20 to 32 s each on one H200.", "r²SCAN relaxation, 3 runs (128 to 129 atoms): 263 to 314 s each on 16 vCPUs (AMD EPYC).", "r²SCAN relaxation, 2 runs (128 to 129 atoms): 12 to 16 s each on one H200."]}